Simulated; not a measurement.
{"material": "I4/mmm Ba₃In₂O₆(001) on P-4m2 AlInP₂(100) [zincblende (110)]", "family": "junctions of semiconductors and insulators", "design": {"substrate": "AlInP2", "film": "Ba3In2O6", "fit": 1}, "method": "One abrupt interface between two stoichiometric slabs in vacuum, at 0 K, with the film strained to the substrate. Indices are on the axes of each space group's standard setting. Each crystal was relaxed beforehand in r²SCAN+rVV10 in VASP. The learned potential PET-MAD ranked its faces and endings, and with D3 chose the arrangement, and but for magnetic metals and some other magnets set the film's thinning and inner displacements and each slab's far face, which DFT holds as they are. r²SCAN+rVV10 in our DFT code (PAW, 480 eV, dipole correction) relaxed up to 6 Å on each side of the interface, and the same atoms of each slab alone, for up to three pairs of endings. The values are those of the pair with the highest work of separation less the cost of its two cuts, which is the potential's less what the bare slabs gain in DFT. Band edges are those of the unstrained bulk crystals in HSE06, plus any spin–orbit shift from r²SCAN in VASP, lined up by the atoms' potentials in each slab's middle, and followed to the interface along any field there.", "check_against_measurements": {"summary": "The valence offsets were compared with published measurements on 103 pairs, whatever face was measured, and the conduction offsets on 40, many of them derived from measured gaps. They were 0.91 and 0.93 eV off (root mean square). Half of the valence offsets were within 0.38 eV, but 19 missed by over 1 eV, and the worst by 3.9 eV. Sorted afterwards, those with a face that is said to be made neutral by a partly filled plane, or with a warning of a field, did no better than predicting no change, and those with a gap of over 6 eV were about 1.2 eV off. The work and the dipole are unchecked. About a fifth of the library was added after this comparison: most of its magnets, ordered alloys and semimetals, every crystal of over 24 atoms, and those with Pr, Nd or a noble gas.", "properties": {"valence offset": {"bar": "missed, with a mean error in a change of 0.92 eV, against a bar of 0.35 and 1.76 for predicting no change", "least_change_taken_as_resolved": "0.95 eV"}, "conduction offset": {"bar": "missed, with a mean error in a change of 0.70 eV, against a bar of 0.35 and 1.42 for predicting no change", "least_change_taken_as_resolved": "0.95 eV"}}}, "known_limit": "Our DFT code often warns that a k-mesh, which is shifted off Γ, lacks the crystal's symmetry. For 107 bulk crystals with that warning, the HSE06 gaps were within 0.1 eV of VASP's. Its effect on the slabs is untested.", "warnings": ["Under this face, AlInP₂'s ordered cell has planes with unlike shares of In and Al, where a random alloy's are alike. So its bare levels and the values belong to this ordering and ending, and needn't be the alloy's.", "AlInP₂ is a small ordered cell, which stands for a crystal whose mixed atoms are usually disordered. Its gap and band edges may differ from a random one's by a few tenths of an eV.", "Nothing tests how far the two crystals would react in time, or whether this interface could be grown. Other faces, endings or oxygen contents can give very different values."], "substrate": {"formula": "AlInP2", "space_group": "P-4m2", "lattice_lengths_A": [4.0, 4.0, 5.688], "face": "(100)", "cells_in_the_ending": 1, "outer_planes_before_relaxing": "AlP, InP at 2.0 Å", "on_the_relaxed_bare_face": "each element's outermost atom lies at a depth of 0.0 Å for P, 0.7 Å for Al and 2.1 Å for In", "hse06_gap_eV": 2.19, "r2scan_rvv10_gap_without_spin_orbit_coupling_eV": 1.84, "spin_orbit_coupling_included": true, "bare_ionisation_energy_eV": 5.95, "bare_electron_affinity_eV": 3.76}, "film": {"formula": "Ba3In2O6", "space_group": "I4/mmm", "lattice_lengths_A": [4.193, 4.193, 21.545], "face": "(001)", "cells_in_the_ending": 1, "outer_planes_before_relaxing": "O, Ba at 0.3 Å, In at 2.1 Å, O₂ at 2.5 Å", "on_the_relaxed_bare_face": "each element's outermost atom lies at a depth of 0.0 Å for O, 0.3 Å for Ba and 2.1 Å for In", "note": "The lattice lengths are the unstrained crystal's, and the bare levels the strained film's.", "hse06_gap_eV": 2.12, "r2scan_rvv10_gap_without_spin_orbit_coupling_eV": 1.33, "spin_orbit_coupling_included": true, "bare_ionisation_energy_eV": 4.89, "bare_electron_affinity_eV": 2.77}, "fit": "4 cells of Ba₃In₂O₆(001) on 3 of AlInP₂(100), with [1-10] along [001], in 68.2 Å² and 192 atoms; the film is strained by +1.2% and −4.1% in the plane and +1.3% along its normal", "values": {"valence_offset_eV": -0.87, "conduction_offset_eV": -0.94, "work_of_separation_J_per_m2": 0.67, "shortest_distance_across_A": 1.79, "interface_dipole_eV": -1.93, "alignment": "staggered (type II), with the lower conduction edge in Ba₃In₂O₆ and the higher valence edge in AlInP₂"}, "standard_errors": {}, "definitions": {"valence_offset_eV": "The film's valence edge less the substrate's.", "conduction_offset_eV": "The film's conduction edge less the substrate's.", "work_of_separation_J_per_m2": "The energy to part the interface into two relaxed slabs, with the film still strained.", "shortest_distance_across_A": "The shortest distance between an atom of the substrate and one of the film.", "interface_dipole_eV": "How far joining raises the film's levels against the substrate's, from where a common vacuum level puts them."}, "search": ["the learned potential PET-MAD, with D3's dispersion, relaxed 32 placings of 2 pairs of endings, and has a work of separation of 0.67 J/m² for this one", "AlInP₂ ends, before relaxing and in one cell of its face, in AlP, InP at 2.0 Å", "Ba₃In₂O₆ ends, before relaxing and in one cell of its face, in O, Ba at 0.3 Å, In at 2.1 Å, O₂ at 2.5 Å", "AlInP₂'s indices are on its ordered cell's axes, and its (100) is the (110) face of its parent zincblende"], "other_endings": ["in the same DFT with AlInP₂ ending in InP, AlP at 2.0 Å, which ranks 0.14 J/m² behind: valence offset −0.99 eV, conduction offset −1.06 eV, dipole −1.88 eV and work of separation 0.53 J/m², with a bare ionisation energy of 5.78 eV for AlInP₂ and O–In nearest across (its joined cell's furthest atom, of In, moved 0.80 Å)"], "bonding": "shortest distance across 1.79 Å (O–Al, the film's atom first); contacts within 1.17 times their covalent radii and 0.7 Å of both atoms' shortest: O–Al 1.5 per nm² at 1.79 Å, Ba–P 8.8 per nm² at 3.26–3.66 Å, Ba–Al 2.9 per nm² at 3.51–3.85 Å", "structure": {"cell_A": [[0.0, 5.688, 0.0], [-11.999, 0.0, 0.0], [0.0, 0.0, 64.8]], "symbols": "In P Al P In P Al P In P Al P In P Al P In P Al P In P Al P In P Al P In P Al P In P Al P In P Al P In P Al P In P Al P In P Al P In P Al P In P Al P O Ba In O O Ba O O In Ba O O Ba In O O Ba O O In Ba O O Ba In O O Ba O O In Ba O O Ba In O O Ba O O In Ba O O Ba In O O Ba O O In Ba O O Ba In O O Ba O O In Ba O O Ba In O O Ba O O In Ba O O Ba In O O Ba O O In Ba O O Ba In O O Ba O O In Ba O O Ba In O O Ba O O In Ba O O Ba In O O Ba O O In Ba O O Ba In O O Ba O O In Ba O", "substrate_atoms": 60, "positions_from_the_learned_potential_A": [[-8.01, 5.27, 7.35], [-6.0, 3.94, 6.76], [-6.0, 2.82, 8.85], [-8.0, 1.53, 8.9], [-8.0, 5.67, 10.94], [-6.0, 4.11, 10.89], [-6.0, 2.84, 12.91], [-8.0, 1.55, 12.91], [-8.0, 0.0, 14.91], [-6.0, 4.14, 14.91], [-6.0, 2.84, 16.91], [-8.0, 1.55, 16.91], [-8.0, 0.0, 18.91], [-6.0, 4.14, 18.91], [-5.98, 2.8, 20.84], [-8.0, 1.54, 20.9], [-7.99, 5.67, 22.92], [-5.96, 4.19, 22.74], [-5.99, 2.45, 24.25], [-7.98, 1.5, 24.98], [-4.01, 5.27, 7.35], [-2.0, 3.94, 6.76], [-2.0, 2.82, 8.85], [-4.0, 1.53, 8.9], [-4.0, 5.67, 10.94], [-2.0, 4.11, 10.89], [-2.0, 2.84, 12.91], [-4.0, 1.55, 12.91], [-4.0, 0.0, 14.91], [-2.0, 4.14, 14.91], [-2.0, 2.84, 16.91], [-4.0, 1.55, 16.91], [-4.0, 0.0, 18.91], [-2.0, 4.14, 18.91], [-2.0, 2.88, 20.99], [-3.98, 1.53, 20.94], [-3.91, 0.01, 23.0], [-2.01, 4.07, 23.12], [-2.05, 2.72, 25.24], [-4.08, 1.44, 25.08], [-0.01, 5.27, 7.35], [-10.0, 3.94, 6.76], [-10.0, 2.82, 8.85], [-0.0, 1.53, 8.9], [-12.0, 5.67, 10.94], [-10.0, 4.11, 10.89], [-10.0, 2.84, 12.91], [0.0, 1.55, 12.91], [0.0, 0.0, 14.91], [-10.0, 4.14, 14.91], [-10.0, 2.84, 16.91], [0.0, 1.55, 16.91], [0.0, 0.0, 18.91], [-10.0, 4.14, 18.91], [-10.02, 2.81, 20.86], [-0.02, 1.53, 20.94], [-0.08, 0.0, 23.0], [-10.03, 4.19, 22.78], [-10.01, 2.47, 24.34], [-11.97, 1.5, 25.01], [-11.47, 5.51, 58.04], [-11.46, 2.66, 57.73], [-11.46, 5.51, 55.97], [-0.96, 4.08, 55.55], [-9.97, 4.08, 55.55], [-11.47, 2.66, 53.72], [-0.97, 4.08, 51.89], [-9.96, 4.08, 51.89], [-11.47, 5.5, 51.48], [-11.47, 2.66, 49.72], [-11.47, 5.5, 49.39], [-11.47, 2.66, 47.14], [-11.47, 5.51, 46.81], [-11.47, 2.66, 45.05], [-9.97, 4.08, 44.64], [-0.97, 4.08, 44.64], [-11.47, 5.51, 42.81], [-9.97, 4.08, 40.99], [-0.97, 4.08, 40.98], [-11.47, 2.66, 40.57], [-11.47, 5.51, 38.81], [-11.47, 2.66, 38.48], [-11.47, 5.5, 36.23], [-11.47, 2.66, 35.9], [-11.47, 5.5, 34.14], [-0.97, 4.08, 33.73], [-9.97, 4.08, 33.73], [-11.49, 2.66, 31.93], [-1.02, 4.12, 30.03], [-9.99, 4.06, 30.25], [-11.43, 5.51, 29.74], [-11.24, 2.7, 27.98], [-11.35, 5.36, 27.7], [-5.47, 5.51, 58.04], [-5.46, 2.66, 57.73], [-5.46, 5.51, 55.97], [-6.96, 4.08, 55.55], [-3.97, 4.08, 55.55], [-5.47, 2.66, 53.72], [-6.97, 4.08, 51.89], [-3.97, 4.08, 51.89], [-5.47, 5.5, 51.48], [-5.47, 2.66, 49.72], [-5.47, 5.5, 49.39], [-5.47, 2.66, 47.14], [-5.47, 5.51, 46.81], [-5.47, 2.66, 45.05], [-3.97, 4.08, 44.64], [-6.97, 4.08, 44.64], [-5.47, 5.51, 42.81], [-3.97, 4.08, 40.99], [-6.97, 4.08, 40.98], [-5.47, 2.66, 40.57], [-5.47, 5.51, 38.81], [-5.47, 2.66, 38.48], [-5.47, 5.5, 36.23], [-5.47, 2.66, 35.9], [-5.47, 5.5, 34.14], [-6.97, 4.08, 33.73], [-3.97, 4.08, 33.73], [-5.47, 2.65, 31.91], [-6.95, 4.05, 30.3], [-3.96, 4.05, 30.15], [-5.46, 5.4, 29.51], [-5.81, 2.53, 27.77], [-5.98, 5.08, 27.56], [-2.47, 2.67, 58.04], [-2.46, 5.51, 57.73], [-2.46, 2.66, 55.97], [-3.96, 1.24, 55.55], [-0.97, 1.24, 55.55], [-2.47, 5.51, 53.72], [-3.97, 1.24, 51.89], [-0.97, 1.24, 51.89], [-2.47, 2.66, 51.48], [-2.47, 5.51, 49.72], [-2.47, 2.66, 49.39], [-2.47, 5.5, 47.14], [-2.47, 2.66, 46.81], [-2.47, 5.5, 45.05], [-0.97, 1.24, 44.64], [-3.97, 1.24, 44.64], [-2.47, 2.66, 42.81], [-0.97, 1.24, 40.99], [-3.97, 1.24, 40.98], [-2.47, 5.5, 40.57], [-2.47, 2.66, 38.81], [-2.47, 5.5, 38.48], [-2.47, 2.66, 36.23], [-2.47, 5.51, 35.9], [-2.47, 2.66, 34.14], [-3.97, 1.24, 33.73], [-0.97, 1.24, 33.73], [-2.46, 5.51, 31.85], [-3.89, 1.22, 29.29], [-0.99, 1.3, 29.85], [-2.49, 2.74, 29.44], [-2.04, 5.65, 27.58], [-2.03, 3.09, 26.97], [-8.47, 2.67, 58.04], [-8.46, 5.51, 57.73], [-8.46, 2.66, 55.97], [-9.96, 1.24, 55.55], [-6.97, 1.24, 55.55], [-8.47, 5.51, 53.72], [-9.97, 1.24, 51.89], [-6.97, 1.24, 51.89], [-8.47, 2.66, 51.48], [-8.47, 5.51, 49.72], [-8.47, 2.66, 49.39], [-8.47, 5.5, 47.14], [-8.47, 2.66, 46.81], [-8.47, 5.5, 45.05], [-6.97, 1.24, 44.64], [-9.97, 1.24, 44.64], [-8.47, 2.66, 42.81], [-6.97, 1.24, 40.99], [-9.96, 1.24, 40.98], [-8.47, 5.5, 40.57], [-8.47, 2.66, 38.81], [-8.47, 5.5, 38.48], [-8.47, 2.66, 36.23], [-8.47, 5.51, 35.9], [-8.47, 2.66, 34.14], [-9.97, 1.24, 33.73], [-6.97, 1.24, 33.73], [-8.44, 5.51, 31.93], [-9.96, 1.25, 30.2], [-6.87, 1.21, 30.05], [-8.44, 2.66, 29.82], [-8.52, 5.48, 27.83], [-8.56, 2.71, 27.76]], "relaxed_positions_A": [[-8.01, 5.27, 7.35], [-6.0, 3.94, 6.76], [-6.0, 2.82, 8.85], [-8.0, 1.53, 8.9], [-8.0, 5.67, 10.94], [-6.0, 4.11, 10.89], [-6.0, 2.84, 12.91], [-8.0, 1.55, 12.91], [-8.0, 0.0, 14.91], [-6.0, 4.14, 14.91], [-6.0, 2.84, 16.91], [-8.0, 1.55, 16.91], [-8.0, 0.0, 18.91], [-6.0, 4.14, 18.91], [-5.98, 2.81, 20.84], [-8.0, 1.54, 20.91], [-7.98, 5.66, 22.92], [-5.94, 4.19, 22.76], [-5.96, 2.44, 24.26], [-7.96, 1.47, 24.98], [-4.01, 5.27, 7.35], [-2.0, 3.94, 6.76], [-2.0, 2.82, 8.85], [-4.0, 1.53, 8.9], [-4.0, 5.67, 10.94], [-2.0, 4.11, 10.89], [-2.0, 2.84, 12.91], [-4.0, 1.55, 12.91], [-4.0, 0.0, 14.91], [-2.0, 4.14, 14.91], [-2.0, 2.84, 16.91], [-4.0, 1.55, 16.91], [-4.0, 0.0, 18.91], [-2.0, 4.14, 18.91], [-2.0, 2.88, 20.99], [-3.97, 1.53, 20.94], [-3.9, 0.02, 23.01], [-2.0, 4.06, 23.14], [-2.04, 2.69, 25.28], [-4.07, 1.42, 25.11], [-0.01, 5.27, 7.35], [-10.0, 3.94, 6.76], [-10.0, 2.82, 8.85], [-0.0, 1.53, 8.9], [-12.0, 5.67, 10.94], [-10.0, 4.11, 10.89], [-10.0, 2.84, 12.91], [0.0, 1.55, 12.91], [0.0, 0.0, 14.91], [-10.0, 4.14, 14.91], [-10.0, 2.84, 16.91], [0.0, 1.55, 16.91], [0.0, 0.0, 18.91], [-10.0, 4.14, 18.91], [-10.02, 2.82, 20.87], [-0.02, 1.53, 20.94], [-0.08, 0.01, 23.01], [-10.02, 4.19, 22.82], [-9.99, 2.47, 24.37], [-11.96, 1.48, 25.06], [-11.47, 5.51, 58.02], [-11.47, 2.67, 57.71], [-11.47, 5.51, 55.95], [-0.97, 4.09, 55.53], [-9.97, 4.09, 55.54], [-11.47, 2.66, 53.71], [-0.97, 4.09, 51.88], [-9.97, 4.09, 51.88], [-11.47, 5.51, 51.47], [-11.47, 2.66, 49.7], [-11.47, 5.5, 49.37], [-11.47, 2.66, 47.13], [-11.47, 5.51, 46.8], [-11.47, 2.66, 45.03], [-9.97, 4.09, 44.62], [-0.97, 4.09, 44.62], [-11.47, 5.51, 42.79], [-9.97, 4.09, 40.97], [-0.97, 4.09, 40.97], [-11.47, 2.66, 40.56], [-11.47, 5.51, 38.79], [-11.47, 2.66, 38.46], [-11.47, 5.51, 36.22], [-11.47, 2.66, 35.89], [-11.47, 5.51, 34.12], [-0.97, 4.09, 33.71], [-9.97, 4.09, 33.71], [-11.5, 2.66, 31.92], [-1.04, 4.11, 30.02], [-10.0, 4.07, 30.27], [-11.44, 5.51, 29.75], [-11.26, 2.7, 28.0], [-11.36, 5.34, 27.72], [-5.47, 5.51, 58.02], [-5.47, 2.67, 57.71], [-5.47, 5.51, 55.95], [-6.97, 4.09, 55.53], [-3.97, 4.09, 55.54], [-5.47, 2.66, 53.71], [-6.97, 4.09, 51.88], [-3.97, 4.09, 51.88], [-5.47, 5.51, 51.47], [-5.47, 2.66, 49.7], [-5.47, 5.5, 49.37], [-5.47, 2.66, 47.13], [-5.47, 5.51, 46.8], [-5.47, 2.66, 45.03], [-3.97, 4.09, 44.62], [-6.97, 4.09, 44.62], [-5.47, 5.51, 42.79], [-3.97, 4.09, 40.97], [-6.97, 4.09, 40.97], [-5.47, 2.66, 40.56], [-5.47, 5.51, 38.79], [-5.47, 2.66, 38.46], [-5.47, 5.51, 36.22], [-5.47, 2.66, 35.89], [-5.47, 5.51, 34.12], [-6.97, 4.09, 33.71], [-3.97, 4.09, 33.71], [-5.47, 2.64, 31.9], [-6.96, 4.06, 30.31], [-3.96, 4.05, 30.14], [-5.46, 5.4, 29.5], [-5.82, 2.53, 27.76], [-5.98, 5.06, 27.56], [-2.47, 2.67, 58.02], [-2.47, 5.51, 57.71], [-2.47, 2.67, 55.95], [-3.97, 1.24, 55.53], [-0.97, 1.24, 55.54], [-2.48, 5.51, 53.71], [-3.97, 1.24, 51.88], [-0.97, 1.24, 51.88], [-2.47, 2.66, 51.47], [-2.47, 5.51, 49.7], [-2.47, 2.66, 49.37], [-2.48, 5.51, 47.13], [-2.47, 2.66, 46.8], [-2.47, 5.51, 45.03], [-0.97, 1.24, 44.62], [-3.97, 1.24, 44.62], [-2.47, 2.66, 42.79], [-0.97, 1.24, 40.97], [-3.97, 1.24, 40.97], [-2.47, 5.51, 40.56], [-2.47, 2.66, 38.79], [-2.47, 5.5, 38.46], [-2.48, 2.66, 36.22], [-2.47, 5.51, 35.89], [-2.47, 2.66, 34.12], [-3.97, 1.24, 33.71], [-0.97, 1.24, 33.71], [-2.48, 5.52, 31.83], [-3.88, 1.21, 29.29], [-1.0, 1.3, 29.87], [-2.49, 2.74, 29.41], [-2.05, 5.64, 27.6], [-2.05, 3.06, 27.03], [-8.47, 2.67, 58.02], [-8.47, 5.51, 57.71], [-8.47, 2.67, 55.95], [-9.97, 1.24, 55.53], [-6.97, 1.24, 55.54], [-8.47, 5.51, 53.71], [-9.97, 1.24, 51.88], [-6.97, 1.24, 51.88], [-8.47, 2.66, 51.47], [-8.47, 5.51, 49.7], [-8.47, 2.66, 49.37], [-8.47, 5.51, 47.13], [-8.47, 2.66, 46.8], [-8.47, 5.51, 45.03], [-6.97, 1.24, 44.62], [-9.97, 1.24, 44.62], [-8.47, 2.66, 42.79], [-6.97, 1.24, 40.97], [-9.97, 1.24, 40.97], [-8.47, 5.51, 40.56], [-8.47, 2.66, 38.79], [-8.47, 5.5, 38.46], [-8.47, 2.66, 36.22], [-8.47, 5.51, 35.89], [-8.47, 2.66, 34.12], [-9.97, 1.24, 33.71], [-6.97, 1.24, 33.71], [-8.45, 5.52, 31.92], [-9.97, 1.25, 30.19], [-6.87, 1.22, 30.03], [-8.45, 2.67, 29.83], [-8.54, 5.48, 27.83], [-8.58, 2.75, 27.77]], "largest_force_eV_per_A": 0.059}, "run_times": ["structure search with the learned potential PET-MAD and D3 (192 atoms): 464 s on 16 vCPUs (AMD EPYC).", "r²SCAN+rVV10 potentials and edges of a bulk crystal in our DFT code, 2 runs (4 to 11 atoms): 5 to 12 s each on 16 vCPUs (AMD EPYC).", "HSE06 band edges of a bulk crystal in our DFT code, 2 runs (4 to 11 atoms): 7 to 8 s each on 16 vCPUs (AMD EPYC).", "r²SCAN+rVV10 relaxation of a slab in our DFT code, 5 runs (60 to 192 atoms): 54 to 1,443 s each on 16 vCPUs (AMD EPYC, Intel Xeon).", "r²SCAN+rVV10 single point of a slab in our DFT code, 5 runs (60 to 192 atoms): 30 to 327 s each on 16 vCPUs (AMD EPYC, Intel Xeon)."]}